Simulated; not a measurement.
{"series": "Adsorption of H2 on bixbyite In₂O₃(111)", "what_changes": "how the surface is ended", "about": "These values are gathered from the members' own records, and the series may have further members that aren't given here. A pair of members is compared in the methods that have both. The methods disagree on it if two put it in opposite orders, each by more than any stated margin, and it's otherwise too close to tell if one is within that margin. Signs are counted likewise. A percentage is null where the mean size is within the margin. Agreement between methods doesn't show that they're right.", "quantities": [{"quantity": "adsorption energy, in eV", "methods_and_checks": ["Plane-wave PAW DFT, with one adsorbate in a periodic slab's cell. A learned potential proposed the poses, r²SCAN+rVV10 relaxed the best, and the other functionals took its lowest structure, which they relaxed again on metals and left as it was elsewhere, so another form may be lower in them. Each value is for the lowest structure found in which the adsorbate stays whole, counted from the clean slab and the free adsorbate, and is negative for binding. A member that reacted in every start, or in effect in its lowest structure, is missing. Reactions weren't searched for and no barrier was calculated, so a member with no remark on a lower product may be only metastable too. Members can also differ in their cell, as each one's coverage shows, and unlike surfaces in their slab's thickness and in how fully they're ended."], "members": [{"member": "bare bixbyite In₂O₃(111)", "note": "0.6 per nm²; no bond to the surface", "r²SCAN+rVV10": -0.14, "rev-vdW-DF2": -0.1, "RPBE-D3": -0.12, "HSE06-D3": -0.14, "ωB97M-V": -0.15}, {"member": "fluorinated bixbyite In₂O₃(111), with 3.4 bridging F per nm²", "note": "0.6 per nm²; no bond to the surface; its class is unchecked against measurements", "r²SCAN+rVV10": -0.15, "rev-vdW-DF2": -0.1, "RPBE-D3": -0.08, "HSE06-D3": -0.16, "ωB97M-V": -0.16}, {"member": "fluorinated bixbyite In₂O₃(111), with 10.1 F per nm²", "note": "0.6 per nm²; no bond to the surface; its class is unchecked against measurements", "r²SCAN+rVV10": -0.19, "rev-vdW-DF2": -0.12, "RPBE-D3": -0.08, "HSE06-D3": -0.17, "ωB97M-V": -0.19}, {"member": "hydroxylated bixbyite In₂O₃(111), with 3.4 bridging OH per nm²", "note": "0.6 per nm²; no bond to the surface; its class is unchecked against measurements", "r²SCAN+rVV10": -0.12, "rev-vdW-DF2": -0.08, "RPBE-D3": -0.08, "HSE06-D3": -0.13, "ωB97M-V": -0.12}], "agreement": {"margin": 0.05, "all methods": {"on_each_member's_sign": {"agree": 4, "disagree": 0}, "on_each_pair's_order": {"agree": 0, "disagree": 0, "too_close_to_tell": 6}}, "rev-vdW-DF2 against r²SCAN+rVV10": {"on_each_member's_sign": {"agree": 4, "disagree": 0}, "on_each_pair's_order": {"agree": 0, "disagree": 0, "too_close_to_tell": 6}, "mean_difference": 0.05, "mean_absolute_difference_as_percent_of_the_mean_size": 33.3, "mean_absolute_difference_in_changes_between_members_as_percent_of_their_mean_size": null}, "RPBE-D3 against r²SCAN+rVV10": {"on_each_member's_sign": {"agree": 4, "disagree": 0}, "on_each_pair's_order": {"agree": 0, "disagree": 0, "too_close_to_tell": 6}, "mean_difference": 0.06, "mean_absolute_difference_as_percent_of_the_mean_size": 40.0, "mean_absolute_difference_in_changes_between_members_as_percent_of_their_mean_size": null}, "HSE06-D3 against r²SCAN+rVV10": {"on_each_member's_sign": {"agree": 4, "disagree": 0}, "on_each_pair's_order": {"agree": 0, "disagree": 0, "too_close_to_tell": 6}, "mean_difference": 0.0, "mean_absolute_difference_as_percent_of_the_mean_size": 6.7, "mean_absolute_difference_in_changes_between_members_as_percent_of_their_mean_size": null}, "ωB97M-V against r²SCAN+rVV10": {"on_each_member's_sign": {"agree": 4, "disagree": 0}, "on_each_pair's_order": {"agree": 1, "disagree": 0, "too_close_to_tell": 5}, "mean_difference": -0.005, "mean_absolute_difference_as_percent_of_the_mean_size": 3.3, "mean_absolute_difference_in_changes_between_members_as_percent_of_their_mean_size": null}}}]}